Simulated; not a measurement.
{"formula": "CaLaP", "space_group": "I4/mmm", "property": "orbital make-up of the electronic states", "method": {"name": "r²SCAN+rVV10, with Löwdin's projections of the states", "program": "our DFT code", "known_error": "In our tests on 61 crystals, our DFT code and VASP agreed within 0.05 eV on a centre and 1 point on a share nine times in ten, but another choice of orbitals often changes a share by 10 to 60% of itself, and typically moves a centre by 0.1 eV, or by 0.3 for an early metal's d and 0.7 for a metal's p."}, "notes": ["Our DFT code projects the states on free atoms' orbitals, made orthogonal by Löwdin's method, and our own script averages over energy, so counts and shares are approximate.", "A shell's centre is the mean energy of the middle 80% of its filled states, over all its element's atoms, and its marks are the means around their 10% and 90% points. Its count includes its share of the bonds, so a formally empty shell has one too.", "Energies are from the Fermi level, and states are counted down to −12 eV, or −17 for La 5d and P 3p. A shell may have gaps between its marks, so its centre is a mean and needn't be a level. Weight in a distant band can pull a mark far out, and the centre too.", "Densities of states are of both spins, and are converged to about 5%, except beside narrow peaks and in dips. Those at the Fermi level are averaged over about 0.1 eV, so beside a steep edge they take in its tail.", "The rest of the states lies in shells that aren't named, such as most elements' outer s, or in no orbital, as between the atoms. Most metals' empty p shells aren't projected on, so their neighbours' counts and shares take in part of that weight.", "The empty d shell of Ca is projected on for the shares, and not for the counts.", "The d shells of Ca and La are wide enough to take in part of the neighbours' states, so their weight in the filled states and at the Fermi level can be too high.", "The f shell of La is empty in the free atom, so its count is mixed in from other states, and its weight in the filled states and at the Fermi level depends much on the projection."], "caution": "The crystal's structure or ground state is in some doubt; see the notes after the results.", "structure": {"cell": {"a": 4.39, "c": 16.294}, "sites": [["Ca", "4c", 0, 0.5, 0], ["La", "4e", 0, 0, 0.1808], ["P", "4e", 0, 0, 0.3709]], "relaxed_in": "r²SCAN+rVV10", "starting_structure": "a guess, made by putting other elements into a structure that a learned potential had relaxed, and scaling its cell"}, "values": {"filled_shells": {"La 5d": {"electrons_per_atom": 2.3, "centre_eV": -1.97, "lower_mark_eV": null, "upper_mark_eV": -0.2}, "La 4f": {"electrons_per_atom": 0.1, "centre_eV": -1.87, "lower_mark_eV": -4.7, "upper_mark_eV": -0.2}, "P 3p": {"electrons_per_atom": 4.2, "centre_eV": -2.99, "lower_mark_eV": -3.9, "upper_mark_eV": -2.2}}, "states_at_the_fermi_level_per_eV_per_atom": 0.71, "mean_states_per_eV_per_atom_in_ranges_from_the_fermi_level": {"−1.5 to 0 eV": 0.43, "−0.3 to 0 eV": 0.44, "0 to 0.3 eV": 0.45, "0 to 1.5 eV": 1.0}, "shares_at_the_fermi_level_percent": {"La 5d": 76, "Ca 3d": 8, "P 3p": 4, "La 4f": 4, "the rest": 8}, "states_at_the_fermi_level_per_eV_per_atom_of_its_element": {"Ca 3d": 0.18, "La 5d": 1.6, "La 4f": 0.08, "P 3p": 0.082}}, "ground_state": {"method": "r²SCAN+rVV10", "program": "our DFT code", "energy_above_hull_meV_per_atom": 100, "magnetic_order": "antiferromagnetic"}, "notes_on_the_results": {"notes": ["Part of La 5d lies far down, among the s bands, which pull its lower mark down to −6.3 eV, so that isn't given as a value.", "Within 1.5 eV of the Fermi level the density of states, per eV and atom and averaged over about 0.1 eV, is highest (2.02) at the upper end of that range. Within 1.5 eV of the Fermi level it is lowest (0.14) at the lower end of that range.", "The remaining notes are on the crystal's structure and ground state.", "Only some starts reach its moments, and DFT often gives such a metal moments that the real one lacks, so this one's may not be real."]}, "run_times": {"this_property": ["Our DFT code, r²SCAN+rVV10 single point with density of states, 4 runs (12 atoms, 192 k-points, 900-point k-mesh for the density of states, spin-polarised): 63 s to 1.7 min each on 16 vCPUs (AMD EPYC), summing to 5.1 min.", "Of these, the runs added for the analysis of the shells (methods run: r²SCAN+rVV10) used 46 vCPU-minutes.", "Of these, the runs added for the analysis of the Fermi level (methods run: r²SCAN+rVV10) used 35 vCPU-minutes.", "A calculation may also rest on runs that weren't added for it."]}}